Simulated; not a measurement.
{"reaction": "Ru(chd)(CO)2 + NH3 → RuH(NH2)(chd)(CO)2", "what": "Oxidative addition in the gas: the metal inserts into the N–H bond of NH3.", "abbreviations": {"chd": "1,3-cyclohexadiene, C6H8"}, "about": "One reaction of two uncharged molecules in the gas. The first is a precursor for atomic layer or chemical vapour deposition, a fragment of one or the product of its earlier exchanges, and the other a co-reactant, etchant, by-product or radical that it may meet. Such reactions run where doses overlap, and are only analogues of those on a surface. The reaction was listed by rule, so the same pair may react faster in another way, and its molecules may never have been made. Each is taken as a monomer, though some, such as BH3 and many of Al's, dimerise. Formulas show which atoms are joined, and no multiple bonds.", "method": {"program": "PySCF 2.15.1, in Gaussian basis sets with density fitting. Elements beyond Kr have scalar-relativistic core potentials, and lighter ones no relativity.", "search": "The learned potential OrbMol-v2 searched each molecule's shapes, conformers and spins. It sought the path from random guesses with the bonds half made, and by drawing the free molecules together, and followed each saddle down on both sides. Isomers of one complex are taken to interconvert freely.", "structures": "The lowest few forms of each molecule and the lowest path's saddles were relaxed in ωB97X-D3(BJ), in def2-TZVP with def2-SVP on C and H. So were that path's intermediates, and the reactants' complex and the deepest one where the potential binds them by over 34 kJ/mol, in one whole spin. That functional also gave the harmonic vibrations (by finite differences), the dipoles, the Mayer bond orders and the Hirshfeld charges, whose free atoms are spherical, spin-restricted Hartree–Fock ones.", "energies": "Single points on those structures in def2-TZVPD, with no counterpoise correction. ωB97M-V is the main method, and each molecule has the spin that is lowest in it. Open shells are unrestricted, and so is a singlet saddle, pair's complex or molecule with a partly filled d shell, where ωB97X-D3(BJ) finds that lower. Those states were tested for stability only in that functional, from which the others start. The d⁰ molecules of Cr, Ru and Os were tested too, unless a doubt says otherwise, but are taken as open shells only where all four functionals prefer that by 8 kJ/mol or more, since exact exchange favours it. Other singlet molecules are restricted and untested. r²SCAN has no exact exchange, and usually puts barriers too low. Spin–orbit coupling is left out, but for the levels of free O, OH and halogen atoms, which are from separate first-order PBE0 runs in our DFT code.", "thermal_terms": "Ideal gases at 1 bar, of rigid rotors with unscaled harmonic vibrations, each in one conformer. The entropy of modes under about 100 cm⁻¹ is damped by Grimme's formula. All the methods share these terms.", "rates": "Transition-state theory from the free reactants over each saddle, with Eckart's tunnelling. That is in series with their meeting, as hard spheres 5 Å across, and with the products' parting, by detailed balance with such a meeting (or for a single product, with its falling apart at kT/h). They're forward rates, in the limit of high pressure, with any complex in a steady state. An error of 10 kJ/mol changes one eightfold at 300 °C. The shared entropies' error can be tenfold too, and isn't in the spread."}, "known_errors": ["Against measurements on small molecules, ωB97M-V missed three of our five marks. Its reaction enthalpies are off by 7 kJ/mol on average (8%) in 27 cases with no transition metal, which passed, and by 20 (24%) in 14 with one, which missed. Its 16 rates of abstraction are off threefold on average, which passed. Its 12 other rates are off twentyfold, and their changes between like cases by 106%, which missed. The worst are its only two of transition metals: Ti(NMe2)4 with NH3 is ten million times too slow, for no known reason, and Fe(CO)4 with H2, which changes spin, 20,000 times too fast. Its 20 activation energies are off by 7 kJ/mol (42%), which missed. In that order CCSD(T), which lacks that Ti case, is off by 6%, 16%, elevenfold, eightfold and 21%. Four more cases have no calculated rate. Nearly all the rates are of silanes and germanes, and none is of Mo, W, Ru, Rh or Ir, nor of an exchange between centres, a silylation, an addition to an oxo or a transfer of O.", "In 47 random cases with a rate, most of them small, a separate search from other random starts gave one over ten times higher in 1 (2%), by 300,000 times, and over ten times lower in 2.", "DFT refines only the potential's lowest saddle for a stage, unless that fails. "], "molecules": {"Ru(chd)(CO)2": {"spin": "singlet", "charges_e": ["Ru +0.30"], "dipole_D": 2.56, "symmetry_number": 1}, "NH3": {"spin": "singlet", "reacting_bonds": ["N–H 1.01 Å, order 1.00"], "charges_e": ["N -0.33"], "dipole_D": 1.7, "symmetry_number": 3}, "RuH(NH2)(chd)(CO)2": {"spin": "singlet", "reacting_bonds": ["Ru–N 1.93 Å, order 0.89", "Ru–H 1.58 Å, order 0.85"], "charges_e": ["Ru +0.31"], "dipole_D": 3.45, "symmetry_number": 1}}, "the_parted_bond_in_the_product": "N–H 2.37 Å, order 0.06", "reaction_enthalpy_at_298_K_kJ_mol": {"ωB97M-V": 24.0, "PW6B95-D3(BJ)": 29.3, "PBE0-D3(BJ)": 23.1, "r²SCAN-D4": 5.7, "range": "23.6 kJ/mol, 115% of their mean size", "signs": "agree"}, "of_which_zero_point_kJ_mol": 1.8, "reaction_entropy_at_298_K_J_mol_K": -145.6, "ωB97M-V_reaction_free_energy_at_1_bar_kJ_mol": {"100 °C": 78.5, "200 °C": 93.2, "300 °C": 107.7, "400 °C": 122.0}, "paths": [{"whole_spin": "singlet", "tries": 240, "path": "The lowest found. A lower one may exist.", "stages": [{"saddle_between": "the reactants' complex and the product, by descents on the potential, whose saddle is like this one", "imaginary_mode_cm-1": "958i", "enthalpy_over_the_free_reactants_at_298_K_kJ_mol": {"ωB97M-V": 90.6, "PW6B95-D3(BJ)": 105.1, "PBE0-D3(BJ)": 96.4, "r²SCAN-D4": 88.2, "range": "16.9 kJ/mol, 18% of their mean size", "signs": "agree"}, "of_which_zero_point_kJ_mol": -3.2, "entropy_at_298_K_J_mol_K": -153.3, "parting": ["N–H 1.66 Å, order 0.31"], "forming": ["Ru–N 2.16 Å, order 0.65", "Ru–H 1.59 Å, order 0.59"], "charge_on_the_first_reactants_atoms_e": 0.18, "structure_Å": "Ru 0.00 0.00 0.00; C 1.87 0.79 0.66; H 2.41 1.51 0.05; C 2.01 -0.63 0.46; H 2.67 -1.02 -0.32; C 1.13 -1.43 1.23; H 1.08 -2.50 0.97; C 0.91 -1.12 2.71; H 0.01 -1.65 3.06; H 1.75 -1.53 3.30; C 0.78 0.39 2.94; H -0.18 0.63 3.42; H 1.56 0.76 3.62; C 0.88 1.16 1.62; H 0.64 2.22 1.69; C -1.70 -0.30 0.99; O -2.67 -0.55 1.51; C -0.59 1.49 -1.02; O -0.91 2.42 -1.61; N -0.76 -1.55 -1.30; H -0.12 -2.33 -1.39; H -0.99 -1.27 -2.25; H 0.51 -0.50 -1.43"}], "lowest_complexes_found": [{"what": "the reactants' complex", "enthalpy_over_the_free_reactants_at_298_K_kJ_mol": {"ωB97M-V": -97.6, "PW6B95-D3(BJ)": -87.0, "PBE0-D3(BJ)": -96.1, "r²SCAN-D4": -96.3, "range": "10.6 kJ/mol, 11% of their mean size", "signs": "agree"}, "entropy_at_298_K_J_mol_K": -145.5, "parting": ["N–H 1.01 Å, order 0.97"], "forming": ["Ru–N 2.24 Å, order 0.34", "Ru–H 2.74 Å, order 0.00"], "charge_on_the_first_reactants_atoms_e": -0.22}]}], "rates": {"°C": [100, 200, 300, 400], "log10_rate_constant_cm3_per_molecule_and_s": {"ωB97M-V": [-26.8, -24.1, -22.2, -20.9], "PW6B95-D3(BJ)": [-28.9, -25.7, -23.5, -22.0], "PBE0-D3(BJ)": [-27.6, -24.7, -22.7, -21.3], "r²SCAN-D4": [-26.5, -23.8, -22.0, -20.7], "range": [2.4, 1.9, 1.5, 1.3]}, "ωB97M-V_log10_chance_per_collision": [-17.6, -14.9, -13.0, -11.7], "ωB97M-V_limited_at_300_°C_by": "a saddle", "ωB97M-V_tunnelling_factor_at_the_highest_saddle": [1.9, 1.5, 1.3, 1.2]}, "doubts": ["A single product has to lose its energy in collisions, so at a reactor's low pressure the rate can be far lower, or the product may fall apart in another way.", "Some of these results are doubtful; see the notes after them."], "notes_on_the_results": {"doubts": ["On the potential the singlet saddle's descent towards the products stops in a strained form, about 42 kJ/mol over them. The way between the two wasn't sought, so the barrier may be higher."]}, "run_times": ["search over shapes, conformers and spins, with the learned potential OrbMol-v2, 3 runs (4 to 23 atoms): 12 to 223 s each on 4 vCPUs (AMD EPYC).", "ωB97X-D3(BJ) relaxations and vibrations, and single points in four functionals, in PySCF (19 atoms): 1,998 s on 8 vCPUs (AMD EPYC).", "ωB97X-D3(BJ) relaxations and vibrations, and single points in four functionals, in PySCF (4 atoms): 16 s on 4 vCPUs (AMD EPYC).", "ωB97X-D3(BJ) relaxations and vibrations, and single points in four functionals, in PySCF (23 atoms): 3,863 s on 16 vCPUs (AMD EPYC).", "search for a reaction's path, with the learned potential OrbMol-v2, 3 runs (23 atoms): 436 to 883 s each on 16 vCPUs (AMD EPYC, Intel Xeon).", "ωB97X-D3(BJ) saddle search and vibrations, and single points in four functionals, in PySCF (23 atoms): 1,286 s on 16 vCPUs (Intel Xeon).", "ωB97X-D3(BJ) relaxation of a complex, its vibrations, and single points in four functionals, in PySCF (23 atoms): 2,139 s on 16 vCPUs (AMD EPYC)."]}